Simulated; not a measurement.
{"material": "R3m NiS(10-11) on R-3m RbPrSe₂(10-14)", "family": "metals on semiconductors and insulators", "design": {"substrate": "RbPrSe2", "film": "NiS", "fit": 1}, "method": "One abrupt interface between two stoichiometric slabs in vacuum, at 0 K, with the film strained to the substrate. Indices are on the axes of each space group's standard setting. Each crystal was relaxed beforehand in r²SCAN+rVV10 in VASP. The learned potential PET-MAD ranked its faces and endings, and with D3 chose the arrangement, and but for magnetic metals and some other magnets set the film's thinning and inner displacements and each slab's far face, which DFT holds as they are. r²SCAN+rVV10 in our DFT code (PAW, 480 eV, dipole correction) relaxed up to 6 Å on each side of the interface, and the same atoms of each slab alone, for up to three pairs of endings. The values are those of the pair with the highest work of separation less the cost of its two cuts, which is the potential's less what the bare slabs gain in DFT. Band edges are those of the unstrained bulk crystals in HSE06, plus any spin–orbit shift from r²SCAN in VASP, lined up by the atoms' potentials in each slab's middle, and followed to the interface along any field there.", "check_against_measurements": {"summary": "The barriers were compared with published measurements on 249 pairs, whatever face was measured and with a pair's two barriers related by its measured gap, and were 0.45 eV off for electrons and 0.53 for holes (root mean square), with the largest misses on wide gaps. Their differences between two substrates under one metal beat predicting none, though for electrons only narrowly without the gaps of over 5 eV, but those between two metals on one substrate didn't: they were 0.44 eV off against 0.38, though 70% of those measured at 0.2 eV or more had the right sign. The works were compared with those of 62 pairs, mostly from liquid drops on ceramics or glass and then raised by 28% (the median by which the solid metals' calculated surface energies exceed their liquids' measured surface tensions), and were 0.76 J/m² too high on average, most of all on nitrides, SiC and diamond, and their differences were worse than predicting none (1.04 against 0.54 J/m²). The dipole is unchecked. Where two metals' barriers were calculated to differ by 0.65 eV or more, the measured difference was typically a third of that, so a ranking of metals is the calculation's, and may not hold in real contacts. The 25 electron barriers that were calculated at 0.6 eV or less, with 1.5 eV or more for holes, were 0.5 eV too low on average. About a fifth of the library was added after this comparison: most of its magnets, ordered alloys and semimetals, every crystal of over 24 atoms, and those with Pr, Nd or a noble gas. Eleven electron barriers with those metals, seven of them Cr's, were then 0.77 eV off, or 0.43 without Cr on BN, which was 2.2 eV too low. Three more were stopped unfinished.", "properties": {"electron barrier": {"bar": "missed, with an error in a change of substrate of 0.63 eV, against a bar of 0.40 and 1.31 for predicting no change", "least_change_taken_as_resolved": "0.65 eV"}, "hole barrier": {"bar": "missed, with an error in a change of substrate of 0.80 eV, against a bar of 0.40 and 1.71 for predicting no change", "least_change_taken_as_resolved": "0.8 eV"}}, "failed": {"a barrier's change between two metals on one substrate": "an error of 0.44 eV, against a bar of 0.40 and 0.38 for predicting no change", "work of separation": "an error in a change of 1.04 J/m², against a bar of 0.45 and 0.54 for predicting no change"}}, "known_limit": "Against measurements of liquid metals on crystals with a gap, this method's works of separation did worse than predicting no change. They are those of ideal, clean faces, and can be many times the measured ones, above all on diamond, SiC and nitrides.", "warnings": ["The 4f electrons of Pr are held in the core, as for a trivalent atom, by pslibrary's PAW files with an added f projector that was set by agreement with VASP.", "In real RbPrSe₂, 4f levels can lie inside this gap, which may then be narrower, and neither code has them.", "Nothing tests how far the two crystals would react in time, or whether this interface could be grown. Other faces, endings or oxygen contents can give very different values."], "caution": "Some of these results are doubtful; see the notes after them.", "substrate": {"formula": "RbPrSe2", "space_group": "R-3m", "lattice_lengths_A": [4.378, 4.378, 23.768], "face": "(10-14)", "cells_in_the_ending": 1, "outer_planes_before_relaxing": "RbPrSe, Se at 0.4 Å", "on_the_relaxed_bare_face": "each element's outermost atom lies at a depth of 0.0 Å for Se, 0.0 Å for Rb and 0.4 Å for Pr", "hse06_gap_eV": 2.51, "r2scan_rvv10_gap_without_spin_orbit_coupling_eV": 2.19, "spin_orbit_coupling_included": true, "bare_ionisation_energy_eV": 4.96, "bare_electron_affinity_eV": 2.44}, "film": {"formula": "NiS", "space_group": "R3m", "lattice_lengths_A": [9.471, 9.471, 3.118], "face": "(10-11)", "cells_in_the_ending": 1, "outer_planes_before_relaxing": "S, Ni at 0.4 Å, Ni₂ at 1.1 Å, S₂ at 1.9 Å", "on_the_relaxed_bare_face": "each element's outermost atom lies at a depth of 0.0 Å for S and 1.3 Å for Ni", "note": "The lattice lengths are the unstrained crystal's, and the bare levels the strained film's.", "bare_work_function_eV": 5.44}, "fit": "6 cells of NiS(10-11) on 4 of RbPrSe₂(10-14), with [1-210] along [20-2-1], in 164.6 Å² and 240 atoms; the film is strained by −0.2% and −0.8% in the plane and +0.6% along its normal", "values": {"electron_barrier_eV": 1.32, "hole_barrier_eV": 1.19, "work_of_separation_J_per_m2": 0.49, "shortest_distance_across_A": 2.36, "interface_dipole_eV": 1.68}, "standard_errors": {}, "definitions": {"electron_barrier_eV": "The substrate's conduction edge less the Fermi level.", "hole_barrier_eV": "The Fermi level less the substrate's valence edge.", "work_of_separation_J_per_m2": "The energy to part the interface into two relaxed slabs, with the film still strained.", "shortest_distance_across_A": "The shortest distance between an atom of the substrate and one of the film.", "interface_dipole_eV": "How far joining raises the film's levels against the substrate's, from where a common vacuum level puts them."}, "search": ["the learned potential PET-MAD, with D3's dispersion, relaxed 32 placings, and has a work of separation of 0.64 J/m² for this one", "RbPrSe₂ ends, before relaxing and in one cell of its face, in RbPrSe, Se at 0.4 Å", "NiS ends, before relaxing and in one cell of its face, in S, Ni at 0.4 Å, Ni₂ at 1.1 Å, S₂ at 1.9 Å", "the potential has no spin, and was given La in place of Pr"], "other_endings": [], "bonding": "shortest distance across 2.36 Å (Ni–Se, the film's atom first); contacts within 1.17 times their covalent radii and 0.7 Å of both atoms' shortest: Ni–Se 2.4 per nm² at 2.36–2.44 Å, S–Se 1.2 per nm² at 2.40–2.44 Å, S–Pr 3.0 per nm² at 2.84–3.23 Å, S–Rb 4.9 per nm² at 3.18–3.78 Å, Ni–Rb 1.8 per nm² at 3.84–3.92 Å", "structure": {"cell_A": [[0.0, 9.398, 0.0], [-17.511, 0.0, 0.0], [0.0, 0.0, 43.2]], "symbols": "Se Rb Pr Se Se Rb Pr Se Se Rb Pr Se Se Rb Pr Se Se Rb Pr Se Se Rb Pr Se Se Rb Pr Se Se Rb Pr Se Se Rb Pr Se Se Rb Pr Se Se Rb Pr Se Se Rb Pr Se Se Rb Pr Se Se Rb Pr Se Se Rb Pr Se Se Rb Pr Se Se Rb Pr Se Se Rb Pr Se Se Rb Pr Se Se Rb Pr Se Se Rb Pr Se Se Rb Pr Se Se Rb Pr Se Se Rb Pr Se S S Ni Ni Ni S S S Ni Ni Ni S S S Ni Ni Ni S S S Ni Ni Ni S S S Ni Ni Ni S S S Ni Ni Ni S S S Ni Ni Ni S S S Ni Ni Ni S S S Ni Ni Ni S S S Ni Ni Ni S S S Ni Ni Ni S S S Ni Ni Ni S S S Ni Ni Ni S S S Ni Ni Ni S S S Ni Ni Ni S S S Ni Ni Ni S S S Ni Ni Ni S S S Ni Ni Ni S S S Ni Ni Ni S S S Ni Ni Ni S S S Ni Ni Ni S S S Ni Ni Ni S S S Ni Ni Ni S S S Ni Ni Ni S", "substrate_atoms": 96, "positions_from_the_learned_potential_A": [[-13.13, 1.78, 6.98], [-10.94, 8.48, 7.05], [-10.95, 3.69, 7.36], [-13.13, 5.78, 7.37], [-10.94, 3.83, 10.27], [-13.13, 1.17, 10.38], [-13.14, 5.93, 10.37], [-10.95, 7.96, 10.56], [-13.13, 5.93, 13.42], [-10.94, 3.28, 13.61], [-10.94, 7.98, 13.61], [-13.13, 0.63, 13.81], [-10.94, 7.97, 16.62], [-13.13, 5.32, 16.81], [-13.13, 0.62, 16.81], [-10.94, 2.67, 17.0], [-13.13, 0.62, 19.8], [-10.96, 7.37, 20.0], [-10.93, 2.74, 19.97], [-13.16, 4.7, 20.33], [-10.71, 2.76, 22.8], [-13.07, 0.0, 23.3], [-8.7, 4.86, 23.46], [-11.09, 6.73, 23.23], [-8.75, 1.78, 6.98], [-6.56, 8.48, 7.05], [-6.57, 3.69, 7.36], [-8.76, 5.78, 7.37], [-6.57, 3.83, 10.27], [-8.75, 1.17, 10.38], [-8.76, 5.93, 10.37], [-6.57, 7.96, 10.56], [-8.76, 5.93, 13.42], [-6.57, 3.28, 13.61], [-6.57, 7.98, 13.61], [-8.76, 0.63, 13.81], [-6.57, 7.97, 16.62], [-8.76, 5.32, 16.81], [-8.76, 0.62, 16.81], [-6.57, 2.67, 17.0], [-8.76, 0.63, 19.8], [-6.56, 7.37, 19.9], [-6.58, 2.72, 20.03], [-8.75, 4.79, 20.26], [-6.69, 2.74, 22.93], [-8.78, 0.1, 23.5], [-4.41, 4.64, 23.5], [-6.4, 6.77, 23.04], [-4.37, 1.78, 6.98], [-2.18, 8.48, 7.05], [-2.19, 3.69, 7.36], [-4.38, 5.78, 7.37], [-2.19, 3.83, 10.27], [-4.38, 1.17, 10.38], [-4.38, 5.93, 10.37], [-2.19, 7.96, 10.56], [-4.38, 5.93, 13.42], [-2.19, 3.28, 13.61], [-2.19, 7.98, 13.61], [-4.38, 0.63, 13.81], [-2.19, 7.97, 16.62], [-4.38, 5.32, 16.81], [-4.38, 0.62, 16.81], [-2.19, 2.67, 17.0], [-4.38, 0.62, 19.81], [-2.22, 7.36, 19.88], [-2.2, 2.66, 20.1], [-4.36, 4.68, 20.32], [-2.29, 2.5, 23.12], [-4.44, 9.36, 23.31], [-17.46, 4.38, 23.76], [-1.97, 6.41, 22.94], [-17.51, 1.78, 6.98], [-15.32, 8.48, 7.05], [-15.32, 3.69, 7.36], [-17.51, 5.78, 7.37], [-15.32, 3.83, 10.27], [-17.51, 1.17, 10.38], [-0.0, 5.93, 10.37], [-15.33, 7.96, 10.56], [-17.51, 5.93, 13.42], [-15.32, 3.28, 13.61], [-15.32, 7.98, 13.61], [-17.51, 0.63, 13.81], [-15.32, 7.97, 16.62], [-17.51, 5.32, 16.81], [-17.51, 0.62, 16.81], [-15.32, 2.67, 17.0], [-0.0, 0.59, 19.83], [-15.31, 7.35, 20.04], [-15.32, 2.68, 20.06], [-0.0, 4.68, 20.49], [-15.19, 2.51, 23.01], [-0.08, 9.2, 23.48], [-13.0, 4.51, 23.54], [-15.34, 6.55, 23.33], [-4.36, 0.55, 36.22], [-4.36, 3.97, 36.22], [-2.5, 3.64, 35.23], [-2.5, 0.87, 35.23], [-4.55, 2.26, 34.78], [-0.95, 2.26, 34.44], [-3.65, 0.74, 33.27], [-3.65, 3.79, 33.27], [-1.54, 3.49, 32.58], [-1.54, 1.03, 32.58], [-3.55, 2.26, 31.68], [-5.77, 2.26, 31.41], [-2.69, 0.75, 30.19], [-2.68, 3.77, 30.19], [-3.5, 8.19, 29.72], [-3.5, 5.74, 29.7], [-2.79, 2.26, 28.52], [-5.09, 2.25, 28.44], [-2.61, 0.78, 26.81], [-2.58, 3.77, 26.87], [-3.43, 8.21, 27.09], [-3.4, 5.74, 27.04], [-3.17, 2.34, 25.36], [-5.28, 2.32, 25.5], [-10.2, 0.55, 36.22], [-10.2, 3.97, 36.22], [-8.34, 3.64, 35.23], [-8.34, 0.87, 35.23], [-10.39, 2.26, 34.78], [-6.79, 2.26, 34.44], [-9.49, 0.74, 33.27], [-9.49, 3.79, 33.27], [-7.38, 3.49, 32.58], [-7.38, 1.03, 32.58], [-9.38, 2.26, 31.68], [-11.61, 2.26, 31.41], [-8.51, 0.76, 30.2], [-8.51, 3.77, 30.18], [-9.33, 8.18, 29.73], [-9.33, 5.73, 29.72], [-8.54, 2.25, 28.53], [-10.94, 2.25, 28.47], [-8.43, 0.72, 26.85], [-8.42, 3.79, 26.67], [-9.26, 8.16, 27.18], [-9.23, 5.74, 27.15], [-9.97, 2.25, 26.48], [-11.78, 2.23, 25.31], [-7.28, 5.25, 36.22], [-7.28, 8.67, 36.22], [-5.42, 8.34, 35.23], [-5.42, 5.57, 35.23], [-7.47, 6.96, 34.78], [-3.87, 6.96, 34.44], [-6.57, 5.44, 33.27], [-6.57, 8.48, 33.27], [-4.46, 8.19, 32.58], [-4.46, 5.73, 32.58], [-6.46, 6.96, 31.68], [-8.69, 6.96, 31.41], [-5.6, 5.46, 30.19], [-5.6, 8.47, 30.19], [-6.4, 3.49, 29.7], [-6.41, 1.04, 29.7], [-5.71, 6.97, 28.51], [-8.0, 6.96, 28.48], [-5.53, 5.47, 26.82], [-5.55, 8.43, 26.79], [-6.29, 3.47, 27.08], [-6.28, 1.05, 27.03], [-6.33, 6.9, 25.37], [-8.45, 6.95, 25.51], [-16.04, 0.55, 36.22], [-16.04, 3.97, 36.22], [-14.18, 3.64, 35.23], [-14.17, 0.87, 35.23], [-16.22, 2.26, 34.78], [-12.63, 2.26, 34.44], [-15.33, 0.74, 33.27], [-15.32, 3.79, 33.27], [-13.22, 3.49, 32.58], [-13.22, 1.03, 32.58], [-15.22, 2.26, 31.68], [-17.45, 2.26, 31.41], [-14.36, 0.75, 30.18], [-14.36, 3.77, 30.18], [-15.17, 8.18, 29.7], [-15.16, 5.74, 29.7], [-14.47, 2.26, 28.5], [-16.75, 2.26, 28.5], [-14.33, 0.79, 26.8], [-14.3, 3.77, 26.81], [-15.09, 8.19, 27.07], [-15.09, 5.76, 27.1], [-15.07, 2.31, 25.37], [-17.19, 2.18, 25.54], [-13.12, 5.25, 36.22], [-13.12, 8.67, 36.22], [-11.26, 8.34, 35.23], [-11.26, 5.57, 35.23], [-13.3, 6.96, 34.78], [-9.71, 6.96, 34.44], [-12.41, 5.44, 33.27], [-12.41, 8.48, 33.27], [-10.3, 8.19, 32.58], [-10.3, 5.73, 32.58], [-12.3, 6.96, 31.68], [-14.53, 6.96, 31.41], [-11.44, 5.45, 30.2], [-11.44, 8.47, 30.2], [-12.25, 3.49, 29.71], [-12.26, 1.03, 29.72], [-11.54, 6.96, 28.53], [-13.85, 6.97, 28.44], [-11.36, 5.46, 26.87], [-11.39, 8.43, 26.82], [-12.17, 3.49, 27.12], [-12.2, 1.02, 27.14], [-12.04, 6.89, 25.4], [-14.18, 6.92, 25.43], [-1.45, 5.25, 36.22], [-1.44, 8.67, 36.22], [-17.09, 8.34, 35.23], [-17.09, 5.57, 35.23], [-1.63, 6.96, 34.78], [-15.54, 6.96, 34.44], [-0.73, 5.44, 33.27], [-0.73, 8.48, 33.27], [-16.14, 8.19, 32.58], [-16.14, 5.73, 32.58], [-0.63, 6.96, 31.68], [-2.85, 6.96, 31.41], [-17.27, 5.46, 30.17], [-17.27, 8.46, 30.2], [-0.58, 3.48, 29.72], [-0.58, 1.03, 29.74], [-17.32, 6.98, 28.52], [-2.21, 6.97, 28.42], [-17.2, 5.41, 26.66], [-17.22, 8.49, 26.84], [-0.47, 3.46, 27.15], [-0.51, 1.04, 27.22], [-1.23, 6.97, 26.45], [-2.94, 6.97, 25.11]], "relaxed_positions_A": [[-13.13, 1.78, 6.98], [-10.94, 8.48, 7.05], [-10.95, 3.69, 7.36], [-13.13, 5.78, 7.37], [-10.94, 3.83, 10.27], [-13.13, 1.17, 10.38], [-13.14, 5.93, 10.37], [-10.95, 7.96, 10.56], [-13.13, 5.93, 13.42], [-10.94, 3.28, 13.61], [-10.94, 7.98, 13.61], [-13.13, 0.63, 13.81], [-10.94, 7.97, 16.62], [-13.13, 5.32, 16.81], [-13.13, 0.62, 16.81], [-10.94, 2.67, 17.0], [-13.12, 0.61, 19.8], [-10.96, 7.37, 19.99], [-10.93, 2.7, 19.94], [-13.15, 4.67, 20.32], [-10.66, 2.72, 22.78], [-13.05, -0.02, 23.3], [-8.72, 4.88, 23.25], [-11.1, 6.69, 23.22], [-8.75, 1.78, 6.98], [-6.56, 8.48, 7.05], [-6.57, 3.69, 7.36], [-8.76, 5.78, 7.37], [-6.57, 3.83, 10.27], [-8.75, 1.17, 10.38], [-8.76, 5.93, 10.37], [-6.57, 7.96, 10.56], [-8.76, 5.93, 13.42], [-6.57, 3.28, 13.61], [-6.57, 7.98, 13.61], [-8.76, 0.63, 13.81], [-6.57, 7.97, 16.62], [-8.76, 5.32, 16.81], [-8.76, 0.62, 16.81], [-6.57, 2.67, 17.0], [-8.75, 0.62, 19.8], [-6.56, 7.38, 19.88], [-6.58, 2.69, 19.99], [-8.74, 4.79, 20.21], [-6.7, 2.74, 22.9], [-8.75, 0.07, 23.48], [-4.41, 4.63, 23.4], [-6.4, 6.76, 23.03], [-4.37, 1.78, 6.98], [-2.18, 8.48, 7.05], [-2.19, 3.69, 7.36], [-4.38, 5.78, 7.37], [-2.19, 3.83, 10.27], [-4.38, 1.17, 10.38], [-4.38, 5.93, 10.37], [-2.19, 7.96, 10.56], [-4.38, 5.93, 13.42], [-2.19, 3.28, 13.61], [-2.19, 7.98, 13.61], [-4.38, 0.63, 13.81], [-2.19, 7.97, 16.62], [-4.38, 5.32, 16.81], [-4.38, 0.62, 16.81], [-2.19, 2.67, 17.0], [-4.38, 0.61, 19.81], [-2.21, 7.35, 19.89], [-2.19, 2.64, 20.07], [-4.35, 4.68, 20.32], [-2.28, 2.48, 23.1], [-4.45, 9.36, 23.29], [-17.43, 4.32, 23.63], [-1.95, 6.39, 23.0], [-17.51, 1.78, 6.98], [-15.32, 8.48, 7.05], [-15.32, 3.69, 7.36], [-17.51, 5.78, 7.37], [-15.32, 3.83, 10.27], [-17.51, 1.17, 10.38], [-0.0, 5.93, 10.37], [-15.33, 7.96, 10.56], [-17.51, 5.93, 13.42], [-15.32, 3.28, 13.61], [-15.32, 7.98, 13.61], [-17.51, 0.63, 13.81], [-15.32, 7.97, 16.62], [-17.51, 5.32, 16.81], [-17.51, 0.62, 16.81], [-15.32, 2.67, 17.0], [-0.0, 0.58, 19.83], [-15.3, 7.34, 20.02], [-15.31, 2.65, 20.01], [0.01, 4.64, 20.5], [-15.17, 2.44, 22.97], [-0.03, 9.19, 23.43], [-13.01, 4.47, 23.4], [-15.35, 6.47, 23.27], [-4.34, 0.54, 36.23], [-4.33, 3.97, 36.23], [-2.47, 3.64, 35.24], [-2.47, 0.87, 35.24], [-4.52, 2.26, 34.79], [-0.92, 2.26, 34.45], [-3.62, 0.73, 33.28], [-3.62, 3.78, 33.29], [-1.51, 3.49, 32.59], [-1.51, 1.03, 32.59], [-3.52, 2.26, 31.69], [-5.74, 2.26, 31.42], [-2.7, 0.76, 30.16], [-2.71, 3.76, 30.15], [-3.48, 8.18, 29.73], [-3.48, 5.75, 29.69], [-2.85, 2.26, 28.49], [-5.11, 2.24, 28.44], [-2.6, 0.77, 26.79], [-2.59, 3.76, 26.85], [-3.43, 8.2, 27.1], [-3.38, 5.74, 27.02], [-3.21, 2.33, 25.35], [-5.3, 2.33, 25.44], [-10.17, 0.54, 36.23], [-10.17, 3.97, 36.23], [-8.31, 3.64, 35.24], [-8.31, 0.87, 35.24], [-10.36, 2.26, 34.79], [-6.76, 2.26, 34.45], [-9.46, 0.73, 33.28], [-9.46, 3.78, 33.29], [-7.35, 3.49, 32.59], [-7.35, 1.03, 32.59], [-9.35, 2.26, 31.69], [-11.58, 2.26, 31.42], [-8.51, 0.74, 30.19], [-8.52, 3.77, 30.17], [-9.33, 8.17, 29.73], [-9.33, 5.74, 29.73], [-8.61, 2.25, 28.53], [-10.93, 2.23, 28.47], [-8.43, 0.71, 26.86], [-8.44, 3.76, 26.76], [-9.23, 8.14, 27.13], [-9.22, 5.73, 27.15], [-9.96, 2.23, 26.42], [-11.8, 2.27, 25.3], [-7.25, 5.24, 36.23], [-7.25, 8.67, 36.23], [-5.39, 8.34, 35.24], [-5.39, 5.57, 35.24], [-7.44, 6.96, 34.79], [-3.84, 6.95, 34.45], [-6.54, 5.43, 33.28], [-6.54, 8.48, 33.29], [-4.43, 8.18, 32.59], [-4.43, 5.73, 32.59], [-6.44, 6.96, 31.69], [-8.66, 6.96, 31.42], [-5.6, 5.45, 30.14], [-5.61, 8.46, 30.15], [-6.4, 3.47, 29.7], [-6.41, 1.04, 29.7], [-5.72, 6.96, 28.48], [-8.0, 6.95, 28.48], [-5.52, 5.44, 26.81], [-5.54, 8.43, 26.74], [-6.3, 3.45, 27.05], [-6.28, 1.05, 26.98], [-6.36, 6.86, 25.38], [-8.48, 6.89, 25.44], [-16.01, 0.54, 36.23], [-16.01, 3.97, 36.23], [-14.15, 3.64, 35.24], [-14.15, 0.87, 35.24], [-16.19, 2.26, 34.79], [-12.6, 2.26, 34.45], [-15.3, 0.73, 33.28], [-15.29, 3.78, 33.29], [-13.19, 3.49, 32.59], [-13.19, 1.03, 32.59], [-15.19, 2.26, 31.69], [-17.42, 2.26, 31.42], [-14.38, 0.75, 30.15], [-14.37, 3.76, 30.14], [-15.18, 8.17, 29.7], [-15.17, 5.75, 29.7], [-14.51, 2.25, 28.47], [-16.77, 2.26, 28.48], [-14.3, 0.75, 26.78], [-14.29, 3.78, 26.81], [-15.09, 8.16, 27.02], [-15.11, 5.76, 27.08], [-15.03, 2.32, 25.36], [-17.16, 2.19, 25.48], [-13.09, 5.24, 36.23], [-13.09, 8.67, 36.23], [-11.23, 8.34, 35.24], [-11.23, 5.57, 35.24], [-13.28, 6.96, 34.79], [-9.68, 6.95, 34.45], [-12.38, 5.43, 33.28], [-12.38, 8.48, 33.29], [-10.27, 8.18, 32.59], [-10.27, 5.73, 32.59], [-12.27, 6.96, 31.69], [-14.5, 6.96, 31.42], [-11.45, 5.45, 30.18], [-11.45, 8.46, 30.17], [-12.24, 3.48, 29.72], [-12.25, 1.03, 29.74], [-11.6, 6.95, 28.52], [-13.87, 6.98, 28.44], [-11.35, 5.46, 26.89], [-11.37, 8.4, 26.79], [-12.16, 3.49, 27.13], [-12.18, 1.01, 27.09], [-12.08, 6.85, 25.4], [-14.19, 6.88, 25.38], [-1.42, 5.24, 36.23], [-1.42, 8.67, 36.23], [-17.07, 8.34, 35.24], [-17.06, 5.57, 35.24], [-1.6, 6.96, 34.79], [-15.52, 6.95, 34.45], [-0.7, 5.43, 33.28], [-0.7, 8.48, 33.29], [-16.11, 8.18, 32.59], [-16.11, 5.73, 32.59], [-0.6, 6.96, 31.69], [-2.82, 6.96, 31.42], [-17.29, 5.45, 30.14], [-17.29, 8.45, 30.15], [-0.59, 3.47, 29.72], [-0.58, 1.04, 29.73], [-17.39, 6.96, 28.47], [-2.18, 6.97, 28.42], [-17.21, 5.41, 26.66], [-17.22, 8.47, 26.8], [-0.47, 3.44, 27.1], [-0.48, 1.04, 27.16], [-1.24, 6.96, 26.36], [-2.99, 6.96, 25.08]], "largest_force_eV_per_A": 0.062}, "notes_on_the_results": {"warnings": ["The joined cell has rearranged, moving an atom of Ni in NiS by 2.9 Å, and another search could end elsewhere.", "Alone, the slab of NiS has rearranged, moving an atom of S by 2.0 Å, much as in the joined cell. Its bare levels are that slab's, and the work is measured against it.", "In the joined cell, through much of the slab of NiS, some distances between neighbours have changed by about 0.4 Å beyond any strain, so it may no longer have the structure that is named."]}, "run_times": ["structure search with the learned potential PET-MAD and D3 (240 atoms): 484 s on 16 vCPUs (AMD EPYC).", "r²SCAN+rVV10 potentials and edges of a bulk crystal in our DFT code (4 atoms): 6 s on 16 vCPUs (AMD EPYC).", "HSE06 band edges of a bulk crystal in our DFT code (4 atoms): 21 s on 16 vCPUs (AMD EPYC).", "r²SCAN+rVV10 relaxation of a slab in our DFT code, 3 runs (96 to 240 atoms): 418 to 1,974 s each on 16 vCPUs (Intel Xeon).", "r²SCAN+rVV10 single point of a slab in our DFT code (240 atoms): 324 s on 60 vCPUs (AMD EPYC).", "r²SCAN+rVV10 single point of a slab in our DFT code, 2 runs (96 to 144 atoms): 143 to 243 s each on 16 vCPUs (AMD EPYC)."]}